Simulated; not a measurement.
{"formula": "Hf6ZnGa", "space_group": "P4/mmm", "property": "plasma frequency and Fermi velocity", "method": {"name": "r²SCAN", "program": "The DFT code and BoltzTraP2 26.3.1", "known_error": "In our tests on 28 metals, its plasma frequencies missed the measured ones by 13% in the median and were mostly too high, most of all in the magnets Fe and FeSn, at 1.7 and 2.6 times the measured."}, "notes": ["BoltzTraP2 interpolated the bands from 324 irreducible k-points. The sums over the Fermi surface are at 300 K, without spin–orbit coupling. The plasma frequency is Drude's, unscreened. All electrons are taken to have one mean free path λ, which isn't calculated. Correlations that make electrons heavier are left out."], "structure": {"cell": {"a": 4.291, "c": 8.573}, "sites": [["Hf", "1a", 0, 0, 0], ["Hf", "1b", 0, 0, 0.5], ["Hf", "4i", 0, 0.5, 0.2501], ["Zn", "1c", 0.5, 0.5, 0], ["Ga", "1d", 0.5, 0.5, 0.5]], "relaxed_in": "r²SCAN", "starting_structure": "a guess, made by putting other elements into a known structure and scaling its cell"}, "values": {"plasma_frequency_eV": 3.51, "rms_fermi_velocity_1e5_m_per_s": 3.24, "resistivity_times_mean_free_path_1e-16_ohm_m2": 14.3, "lowest_plasma_frequency_eV": 3.44, "highest_plasma_frequency_eV": 3.64, "resistivity_times_mean_free_path_along_best_axis_1e-16_ohm_m2": 14.0, "resistivity_times_mean_free_path_along_worst_axis_1e-16_ohm_m2": 14.4}, "ground_state": {"method": "r²SCAN", "program": "dft", "energy_above_hull_meV_per_atom": 84, "magnetic_order": "none"}, "notes_on_the_results": {"notes": ["The plasma frequency is 3.44 eV in the ab plane and 3.64 along c, with a root mean square of 3.51. On their own k-mesh, these sums have 0.89 states per eV and atom at the Fermi level.", "The resistivity times λ is 14.4 × 10⁻¹⁶ Ω m² in the ab plane and 14.0 along c, with a harmonic mean of 14.3."]}, "run_times": {"this_property": ["r²SCAN single point with band energies, 2 runs (8 atoms, 294 k-points): 27 s (bands at 60 k-points) and 39 s (bands at 135 k-points) on 4 vCPUs (Intel Xeon).", "r²SCAN single point with band energies, 3 runs (8 atoms, 294 k-points): from 13 s to 36 s (both of those: bands at 320 k-points) on 16 vCPUs, summing to 63 s.", "BoltzTraP2, band interpolation and Boltzmann transport, 3 runs (8 atoms, 6 bands): from 3 s (135 irreducible k-points) to 5 s (324 irreducible k-points) on 4 vCPUs (AMD EPYC), summing to 12 s.", "Together these used 22 vCPU-minutes."]}}